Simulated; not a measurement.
{"material": "Cmc2₁ Rb₂S₃(110) on Fm-3m CaF₂(111)", "family": "junctions of semiconductors and insulators", "design": {"substrate": "CaF2", "film": "Rb2S3", "fit": 1}, "method": "One abrupt interface between two stoichiometric slabs in vacuum, at 0 K, with the film strained to the substrate. Indices are on the axes of each space group's standard setting. Each crystal was relaxed beforehand in r²SCAN+rVV10 in VASP. The learned potential PET-MAD ranked its faces and endings, and with D3 chose the arrangement, and but for magnetic metals and some other magnets set the film's thinning and inner displacements and each slab's far face, which DFT holds as they are. r²SCAN+rVV10 in our DFT code (PAW, 480 eV, dipole correction) relaxed up to 6 Å on each side of the interface, and the same atoms of each slab alone, for up to three pairs of endings. The values are those of the pair with the highest work of separation less the cost of its two cuts, which is the potential's less what the bare slabs gain in DFT. Band edges are those of the unstrained bulk crystals in HSE06, plus any spin–orbit shift from r²SCAN in VASP, lined up by the atoms' potentials in each slab's middle, and followed to the interface along any field there.", "check_against_measurements": {"summary": "The valence offsets were compared with published measurements on 103 pairs, whatever face was measured, and the conduction offsets on 40, many of them derived from measured gaps. They were 0.91 and 0.93 eV off (root mean square). Half of the valence offsets were within 0.38 eV, but 19 missed by over 1 eV, and the worst by 3.9 eV. Sorted afterwards, those with a face that is said to be made neutral by a partly filled plane, or with a warning of a field, did no better than predicting no change, and those with a gap of over 6 eV were about 1.2 eV off. The work and the dipole are unchecked. About a fifth of the library was added after this comparison: most of its magnets, ordered alloys and semimetals, every crystal of over 24 atoms, and those with Pr, Nd or a noble gas.", "properties": {"valence offset": {"bar": "missed, with a mean error in a change of 0.92 eV, against a bar of 0.35 and 1.76 for predicting no change", "least_change_taken_as_resolved": "0.95 eV"}, "conduction offset": {"bar": "missed, with a mean error in a change of 0.70 eV, against a bar of 0.35 and 1.42 for predicting no change", "least_change_taken_as_resolved": "0.95 eV"}}}, "known_limit": "Our DFT code often warns that a k-mesh, which is shifted off Γ, lacks the crystal's symmetry. For 107 bulk crystals with that warning, the HSE06 gaps were within 0.1 eV of VASP's. Its effect on the slabs is untested.", "warnings": ["Nothing tests how far the two crystals would react in time, or whether this interface could be grown. Other faces, endings or oxygen contents can give very different values."], "substrate": {"formula": "CaF2", "space_group": "Fm-3m", "lattice_lengths_A": [5.427, 5.427, 5.427], "face": "(111)", "cells_in_the_ending": 1, "outer_planes_before_relaxing": "F, Ca at 0.8 Å, F at 1.6 Å", "on_the_relaxed_bare_face": "each element's outermost atom lies at a depth of 0.0 Å for F and 0.8 Å for Ca", "hse06_gap_eV": 9.49, "r2scan_rvv10_gap_without_spin_orbit_coupling_eV": 7.94, "spin_orbit_coupling_included": false, "bare_ionisation_energy_eV": 9.65, "bare_electron_affinity_eV": 0.16}, "film": {"formula": "Rb2S3", "space_group": "Cmc2_1", "lattice_lengths_A": [7.463, 10.368, 7.638], "face": "(110)", "cells_in_the_ending": 1, "outer_planes_before_relaxing": "RbS, S at 1.3 Å, RbS at 2.1 Å, RbS at 3.1 Å", "on_the_relaxed_bare_face": "each element's outermost atom lies at a depth of 0.0 Å for S and 0.0 Å for Rb", "note": "The lattice lengths are the unstrained crystal's, and the bare levels the strained film's.", "hse06_gap_eV": 2.4, "r2scan_rvv10_gap_without_spin_orbit_coupling_eV": 1.59, "spin_orbit_coupling_included": true, "bare_ionisation_energy_eV": 4.17, "bare_electron_affinity_eV": 1.78}, "fit": "1 cell of Rb₂S₃(110) on 4 of CaF₂(111), with [1-10] along [1-21], in 51.0 Å² and 102 atoms; the film is strained by +4.0% and +0.5% in the plane and −1.4% along its normal", "values": {"valence_offset_eV": 5.29, "conduction_offset_eV": -1.81, "work_of_separation_J_per_m2": 0.27, "shortest_distance_across_A": 2.8, "interface_dipole_eV": -0.2, "alignment": "straddling (type I), with the lower conduction edge in Rb₂S₃ and the higher valence edge in Rb₂S₃"}, "standard_errors": {}, "definitions": {"valence_offset_eV": "The film's valence edge less the substrate's.", "conduction_offset_eV": "The film's conduction edge less the substrate's.", "work_of_separation_J_per_m2": "The energy to part the interface into two relaxed slabs, with the film still strained.", "shortest_distance_across_A": "The shortest distance between an atom of the substrate and one of the film.", "interface_dipole_eV": "How far joining raises the film's levels against the substrate's, from where a common vacuum level puts them."}, "search": ["the learned potential PET-MAD, with D3's dispersion, relaxed 32 placings, and has a work of separation of 0.40 J/m² for this one", "CaF₂ ends, before relaxing and in one cell of its face, in F, Ca at 0.8 Å, F at 1.6 Å", "Rb₂S₃ ends, before relaxing and in one cell of its face, in RbS, S at 1.3 Å, RbS at 2.1 Å, RbS at 3.1 Å"], "other_endings": [], "bonding": "shortest distance across 2.80 Å (S–F, the film's atom first); contacts within 1.17 times their covalent radii and 0.7 Å of both atoms' shortest: Rb–F 3.9 per nm² at 2.93–3.02 Å, S–Ca 2.0 per nm² at 3.06 Å", "structure": {"cell_A": [[0.0, 6.647, 0.0], [-7.675, 0.0, 0.0], [0.0, 0.0, 50.4]], "symbols": "F Ca F F Ca F F Ca F F Ca F F Ca F F Ca F F Ca F F Ca F F Ca F F Ca F F Ca F F Ca F F Ca F F Ca F F Ca F F Ca F F Ca F F Ca F F Ca F F Ca F F Ca F F Ca F F Ca F F Ca F Rb S S Rb S S Rb S S Rb Rb S S Rb S S Rb S S Rb Rb S S Rb S S Rb S S Rb", "substrate_atoms": 72, "positions_from_the_learned_potential_A": [[-3.83, 0.0, 7.13], [-1.92, 1.11, 7.94], [-3.83, 2.22, 8.73], [-1.92, 1.11, 10.27], [-3.84, 2.21, 11.05], [-3.84, 6.64, 11.84], [-3.84, 2.22, 13.41], [-3.84, 0.0, 14.2], [-1.92, 1.11, 14.98], [-3.84, 0.0, 16.55], [-1.92, 1.11, 17.33], [-3.84, 2.22, 18.11], [-1.92, 1.1, 19.7], [-3.83, 2.23, 20.45], [-3.85, 0.02, 21.24], [-3.82, 2.27, 22.86], [-3.88, 0.01, 23.49], [-1.99, 0.93, 24.43], [-5.75, 3.33, 7.13], [-3.84, 4.43, 7.94], [-5.75, 5.54, 8.73], [-3.84, 4.43, 10.27], [-5.76, 5.54, 11.05], [-5.76, 3.32, 11.84], [-5.76, 5.54, 13.41], [-5.76, 3.32, 14.2], [-3.84, 4.43, 14.98], [-5.76, 3.32, 16.55], [-3.84, 4.43, 17.33], [-5.76, 5.54, 18.11], [-3.84, 4.43, 19.71], [-5.76, 5.54, 20.43], [-5.77, 3.31, 21.29], [-5.74, 5.52, 22.8], [-5.77, 3.34, 23.6], [-3.82, 4.49, 24.6], [-7.67, 0.0, 7.13], [-5.75, 1.11, 7.94], [-7.67, 2.22, 8.73], [-5.76, 1.11, 10.27], [-0.0, 2.21, 11.05], [-7.67, 6.64, 11.84], [-7.67, 2.22, 13.41], [0.0, 0.0, 14.2], [-5.76, 1.11, 14.98], [0.0, 0.0, 16.55], [-5.76, 1.11, 17.33], [-7.67, 2.22, 18.11], [-5.76, 1.11, 19.71], [-0.0, 2.22, 20.45], [-0.0, 0.01, 21.28], [-0.01, 2.23, 22.88], [-7.65, 0.02, 23.55], [-5.71, 1.12, 24.42], [-1.91, 3.33, 7.13], [-7.67, 4.43, 7.94], [-1.91, 5.54, 8.73], [-7.67, 4.43, 10.27], [-1.92, 5.54, 11.05], [-1.92, 3.32, 11.84], [-1.92, 5.54, 13.41], [-1.92, 3.32, 14.2], [-7.67, 4.43, 14.98], [-1.92, 3.32, 16.55], [-7.67, 4.43, 17.33], [-1.92, 5.54, 18.11], [-7.67, 4.43, 19.71], [-1.92, 5.52, 20.45], [-1.9, 3.3, 21.29], [-1.95, 5.49, 22.81], [-1.89, 3.3, 23.66], [-0.0, 4.56, 24.44], [-5.87, 0.35, 43.22], [-5.17, 3.69, 43.27], [-3.85, 2.58, 42.13], [-0.34, 3.34, 41.52], [-1.0, 0.03, 41.32], [-4.87, 1.9, 40.43], [-4.02, 5.23, 40.31], [-7.54, 6.06, 39.68], [-1.03, 4.69, 38.61], [-2.23, 1.33, 38.33], [-6.08, 2.63, 37.44], [-4.86, 5.97, 37.18], [-3.68, 4.58, 36.14], [-0.15, 5.47, 35.53], [-1.04, 2.19, 35.28], [-4.83, 3.92, 34.53], [-3.98, 0.63, 34.27], [-7.53, 1.51, 33.69], [-1.0, 0.12, 32.63], [-2.23, 3.44, 32.36], [-6.03, 4.76, 31.41], [-4.85, 1.49, 31.18], [-3.67, 0.1, 30.15], [-0.16, 0.9, 29.48], [-1.08, 4.26, 29.45], [-4.83, 6.05, 28.57], [-4.18, 2.69, 28.02], [-7.61, 3.67, 27.81], [-1.1, 2.41, 26.64], [-2.08, 5.72, 26.56]], "relaxed_positions_A": [[-3.83, 0.0, 7.13], [-1.92, 1.11, 7.94], [-3.83, 2.22, 8.73], [-1.92, 1.11, 10.27], [-3.84, 2.21, 11.05], [-3.84, 6.64, 11.84], [-3.84, 2.22, 13.41], [-3.84, 0.0, 14.2], [-1.92, 1.11, 14.98], [-3.84, 0.0, 16.55], [-1.92, 1.11, 17.33], [-3.84, 2.22, 18.11], [-1.92, 1.1, 19.68], [-3.83, 2.23, 20.47], [-3.85, 0.02, 21.22], [-3.82, 2.28, 22.83], [-3.88, -0.0, 23.5], [-2.0, 0.93, 24.34], [-5.75, 3.33, 7.13], [-3.84, 4.43, 7.94], [-5.75, 5.54, 8.73], [-3.84, 4.43, 10.27], [-5.76, 5.54, 11.05], [-5.76, 3.32, 11.84], [-5.76, 5.54, 13.41], [-5.76, 3.32, 14.2], [-3.84, 4.43, 14.98], [-5.76, 3.32, 16.55], [-3.84, 4.43, 17.33], [-5.76, 5.54, 18.11], [-3.85, 4.43, 19.68], [-5.76, 5.54, 20.44], [-5.77, 3.31, 21.27], [-5.74, 5.52, 22.77], [-5.77, 3.34, 23.62], [-3.83, 4.49, 24.54], [-7.67, 0.0, 7.13], [-5.75, 1.11, 7.94], [-7.67, 2.22, 8.73], [-5.76, 1.11, 10.27], [-0.0, 2.21, 11.05], [-7.67, 6.64, 11.84], [-7.67, 2.22, 13.41], [0.0, 0.0, 14.2], [-5.76, 1.11, 14.98], [0.0, 0.0, 16.55], [-5.76, 1.11, 17.33], [-7.67, 2.22, 18.11], [-5.76, 1.11, 19.68], [-0.01, 2.22, 20.46], [-0.0, 0.01, 21.26], [-0.02, 2.24, 22.84], [-7.66, 0.04, 23.55], [-5.73, 1.12, 24.34], [-1.91, 3.33, 7.13], [-7.67, 4.43, 7.94], [-1.91, 5.54, 8.73], [-7.67, 4.43, 10.27], [-1.92, 5.54, 11.05], [-1.92, 3.32, 11.84], [-1.92, 5.54, 13.41], [-1.92, 3.32, 14.2], [-7.67, 4.43, 14.98], [-1.92, 3.32, 16.55], [-7.67, 4.43, 17.33], [-1.92, 5.54, 18.11], [-7.67, 4.44, 19.68], [-1.92, 5.52, 20.47], [-1.91, 3.3, 21.24], [-1.96, 5.47, 22.78], [-1.89, 3.3, 23.71], [0.01, 4.57, 24.36], [-5.86, 0.34, 43.16], [-5.16, 3.68, 43.21], [-3.84, 2.56, 42.07], [-0.32, 3.32, 41.46], [-0.99, 0.02, 41.26], [-4.85, 1.89, 40.37], [-4.0, 5.21, 40.25], [-7.52, 6.05, 39.62], [-1.02, 4.67, 38.55], [-2.22, 1.32, 38.27], [-6.07, 2.61, 37.38], [-4.84, 5.96, 37.12], [-3.67, 4.57, 36.08], [-0.13, 5.45, 35.47], [-1.03, 2.17, 35.22], [-4.81, 3.9, 34.47], [-3.96, 0.61, 34.21], [-7.52, 1.49, 33.63], [-0.98, 0.1, 32.57], [-2.22, 3.43, 32.3], [-6.01, 4.79, 31.4], [-4.83, 1.49, 31.11], [-3.66, 0.1, 30.05], [-0.12, 0.92, 29.48], [-1.01, 4.23, 29.36], [-4.84, 6.07, 28.46], [-4.13, 2.74, 28.09], [-7.56, 3.65, 27.7], [-1.07, 2.4, 26.52], [-2.06, 5.75, 26.64]], "largest_force_eV_per_A": 0.038}, "run_times": ["structure search with the learned potential PET-MAD and D3 (102 atoms): 185 s on 16 vCPUs (AMD EPYC).", "r²SCAN+rVV10 potentials and edges of a bulk crystal in our DFT code, 2 runs (3 to 10 atoms): 9 s each on 16 vCPUs (AMD EPYC, Intel Xeon).", "HSE06 band edges of a bulk crystal in our DFT code, 2 runs (3 to 10 atoms): 5 to 13 s each on 16 vCPUs (AMD EPYC, Intel Xeon).", "r²SCAN+rVV10 relaxation of a slab in our DFT code, 3 runs (30 to 102 atoms): 25 to 407 s each on 16 vCPUs (AMD EPYC, Intel Xeon).", "r²SCAN+rVV10 single point of a slab in our DFT code, 3 runs (30 to 102 atoms): 14 to 125 s each on 16 vCPUs (AMD EPYC)."]}